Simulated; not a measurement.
{"series": "Ordered monolayers: R–NH₂ → RNH₂*; bare Rh(111); 4.60 molecules per nm²", "what_changes": "the tail", "about": "These values are gathered from the members' own records, and the series may have further members that aren't given here. A pair of members is compared in the methods that have both. The methods disagree on it if two put it in opposite orders, each by more than any stated margin, and it's otherwise too close to tell if one is within that margin. Signs are counted likewise. A percentage is null where the mean size is within the margin. Agreement between methods doesn't show that they're right.", "quantities": [{"quantity": "the energy of the equation, per molecule, in eV", "members": [{"member": "R = butyl", "rev-vdW-DF2": -1.27, "r²SCAN+rVV10": -1.39, "optB88-vdW": -1.38, "BEEF-vdW": -0.86}, {"member": "R = phenyl", "note": "Not every molecule has a bond to the face, going by distances. A ring has leant over, and binds the metal through its own carbons, so its values are unlike an upright layer's, which in BEEF-vdW is often the lower.", "rev-vdW-DF2": -1.57, "r²SCAN+rVV10": -1.79, "optB88-vdW": -1.55, "BEEF-vdW": -0.83}, {"member": "R = octyl", "rev-vdW-DF2": -1.59, "r²SCAN+rVV10": -1.74, "optB88-vdW": -1.86, "BEEF-vdW": -1.05}, {"member": "R = dodecyl", "rev-vdW-DF2": -1.93, "r²SCAN+rVV10": -2.08, "optB88-vdW": -2.34, "BEEF-vdW": -1.36}, {"member": "R = octadecyl", "rev-vdW-DF2": -2.48, "r²SCAN+rVV10": -2.64, "optB88-vdW": -3.1, "BEEF-vdW": -1.76}], "agreement": {"margin": 0.1, "r²SCAN+rVV10 against rev-vdW-DF2": {"on_each_member's_sign": {"agree": 5, "disagree": 0}, "on_each_pair's_order": {"agree": 9, "disagree": 0, "too_close_to_tell": 1}, "mean_difference": -0.16, "mean_absolute_difference_as_percent_of_the_mean_size": 9.0, "mean_absolute_difference_in_changes_between_members_as_percent_of_their_mean_size": 7.6}, "optB88-vdW against rev-vdW-DF2": {"on_each_member's_sign": {"agree": 5, "disagree": 0}, "on_each_pair's_order": {"agree": 9, "disagree": 0, "too_close_to_tell": 1}, "mean_difference": -0.278, "mean_absolute_difference_as_percent_of_the_mean_size": 16.2, "mean_absolute_difference_in_changes_between_members_as_percent_of_their_mean_size": 56.8}, "BEEF-vdW against rev-vdW-DF2": {"on_each_member's_sign": {"agree": 5, "disagree": 0}, "on_each_pair's_order": {"agree": 8, "disagree": 0, "too_close_to_tell": 2}, "mean_difference": 0.596, "mean_absolute_difference_as_percent_of_the_mean_size": 33.7, "mean_absolute_difference_in_changes_between_members_as_percent_of_their_mean_size": 30.2}}}, {"quantity": "the change of work function, in eV"}]}